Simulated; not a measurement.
{"formula": "Fr5AgO2Se", "space_group": "P4/mmm", "property": "Bader charges", "method": {"name": "r²SCAN+rVV10, with Bader's analysis of the density", "program": "our DFT code", "known_error": "In our tests on over 100 crystals, our DFT code's and VASP's mean charges of an element differed by 0.01 e in the median, and by about 0.3 e at most, in perchlorates, where our DFT code's match a calculation with all the electrons."}, "notes": ["A Bader charge is not an oxidation state: in a salt it's usually smaller, and in an alloy it also counts how the atoms share the space.", "Our own script averages the atoms' charges, and gives any maximum of the density on a bond between two like atoms of a non-metal or metalloid to those atoms.", "The values leave out spin–orbit coupling.", "The remaining notes are on the crystal's structure and ground state.", "Nearly all the compounds of Fr from which the hull is built are copies of like elements' compounds, so a missing competing phase is likelier than usual.", "r²SCAN+rVV10 puts Cu's and Ag's filled d levels too high, so such a compound's gap is typically 0.6 to 1.1 eV too narrow, and can close."], "structure": {"cell": {"a": 5.956, "c": 9.875}, "sites": [["Fr", "1a", 0, 0, 0], ["Fr", "4i", 0, 0.5, 0.2588], ["Ag", "1b", 0, 0, 0.5], ["O", "2g", 0, 0, 0.2969], ["Se", "1c", 0.5, 0.5, 0]], "relaxed_in": "r²SCAN+rVV10", "starting_structure": "a guess, made by putting other elements into another crystal's structure, with its cell estimated from like compounds, by learned potentials and a fit to DFT's volumes"}, "values": {"mean_charges_e": {"Fr": 0.77, "Ag": 0.21, "O": -1.3, "Se": -1.45}, "mean_basin_volumes_Å3": {"Fr": 42.4, "Ag": 33.8, "O": 16.2, "Se": 52.0}}, "ground_state": {"method": "r²SCAN+rVV10", "program": "our DFT code", "energy_above_hull_meV_per_atom": 33, "magnetic_order": "none"}, "notes_on_the_results": {"notes": ["The basins leave out 6% of the cell, where the density is under 0.001 electrons per bohr³."]}, "run_times": {"this_property": ["Our DFT code, r²SCAN+rVV10 single point with Bader charges (9 atoms, 128 k-points): 22 s on 4 vCPUs (AMD EPYC)."]}}